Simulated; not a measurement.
{"material": "I4/mmm Ca₂ZnN₂(001) on P4/nmm BaHfN₂(001)", "family": "junctions of semiconductors and insulators", "design": {"substrate": "BaHfN2", "film": "Ca2ZnN2", "fit": 1}, "method": "One abrupt interface between two stoichiometric slabs in vacuum, at 0 K, with the film strained to the substrate. Indices are on the axes of each space group's standard setting. Each crystal was relaxed beforehand in r²SCAN+rVV10 in VASP. The learned potential PET-MAD ranked its faces and endings, and with D3 chose the arrangement, and but for magnetic metals and some other magnets set the film's thinning and inner displacements and each slab's far face, which DFT holds as they are. r²SCAN+rVV10 in our DFT code (PAW, 480 eV, dipole correction) relaxed up to 6 Å on each side of the interface, and the same atoms of each slab alone, for up to three pairs of endings. The values are those of the pair with the highest work of separation less the cost of its two cuts, which is the potential's less what the bare slabs gain in DFT. Band edges are those of the unstrained bulk crystals in HSE06, plus any spin–orbit shift from r²SCAN in VASP, lined up by the atoms' potentials in each slab's middle, and followed to the interface along any field there.", "check_against_measurements": {"summary": "The valence offsets were compared with published measurements on 103 pairs, whatever face was measured, and the conduction offsets on 40, many of them derived from measured gaps. They were 0.91 and 0.93 eV off (root mean square). Half of the valence offsets were within 0.38 eV, but 19 missed by over 1 eV, and the worst by 3.9 eV. Sorted afterwards, those with a face that is said to be made neutral by a partly filled plane, or with a warning of a field, did no better than predicting no change, and those with a gap of over 6 eV were about 1.2 eV off. The work and the dipole are unchecked. About a fifth of the library was added after this comparison: most of its magnets, ordered alloys and semimetals, every crystal of over 24 atoms, and those with Pr, Nd or a noble gas.", "properties": {"valence offset": {"bar": "missed, with a mean error in a change of 0.92 eV, against a bar of 0.35 and 1.76 for predicting no change", "least_change_taken_as_resolved": "0.95 eV"}, "conduction offset": {"bar": "missed, with a mean error in a change of 0.70 eV, against a bar of 0.35 and 1.42 for predicting no change", "least_change_taken_as_resolved": "0.95 eV"}}}, "known_limit": "Our DFT code often warns that a k-mesh, which is shifted off Γ, lacks the crystal's symmetry. For 107 bulk crystals with that warning, the HSE06 gaps were within 0.1 eV of VASP's. Its effect on the slabs is untested.", "warnings": ["Nothing tests how far the two crystals would react in time, or whether this interface could be grown. Other faces, endings or oxygen contents can give very different values."], "substrate": {"formula": "BaHfN2", "space_group": "P4/nmm", "lattice_lengths_A": [4.123, 4.123, 8.356], "face": "(001)", "cells_in_the_ending": 1, "outer_planes_before_relaxing": "BaN, Hf at 2.2 Å, N₂ at 2.9 Å", "on_the_relaxed_bare_face": "each element's outermost atom lies at a depth of 0.0 Å for Ba, 0.3 Å for N and 2.2 Å for Hf", "hse06_gap_eV": 2.14, "r2scan_rvv10_gap_without_spin_orbit_coupling_eV": 1.6, "spin_orbit_coupling_included": true, "bare_ionisation_energy_eV": 2.51, "bare_electron_affinity_eV": 0.37}, "film": {"formula": "Ca2ZnN2", "space_group": "I4/mmm", "lattice_lengths_A": [3.563, 3.563, 12.53], "face": "(001)", "cells_in_the_ending": 1, "outer_planes_before_relaxing": "CaN, Zn at 2.0 Å", "on_the_relaxed_bare_face": "each element's outermost atom lies at a depth of 0.0 Å for Ca, 0.2 Å for N and 2.0 Å for Zn", "note": "The lattice lengths are the unstrained crystal's, and the bare levels the strained film's.", "hse06_gap_eV": 1.6, "r2scan_rvv10_gap_without_spin_orbit_coupling_eV": 0.94, "spin_orbit_coupling_included": true, "bare_ionisation_energy_eV": 2.86, "bare_electron_affinity_eV": 1.26}, "fit": "5 cells of Ca₂ZnN₂(001) on 4 of BaHfN₂(001), with [120] along [100], in 68.0 Å² and 196 atoms; the film is strained by +3.5% and +3.5% in the plane and −1.1% along its normal", "values": {"valence_offset_eV": -0.12, "conduction_offset_eV": -0.66, "work_of_separation_J_per_m2": 1.06, "shortest_distance_across_A": 2.39, "interface_dipole_eV": 0.23, "alignment": "between types I and II, as the two valence edges are nearly level"}, "standard_errors": {}, "definitions": {"valence_offset_eV": "The film's valence edge less the substrate's.", "conduction_offset_eV": "The film's conduction edge less the substrate's.", "work_of_separation_J_per_m2": "The energy to part the interface into two relaxed slabs, with the film still strained.", "shortest_distance_across_A": "The shortest distance between an atom of the substrate and one of the film.", "interface_dipole_eV": "How far joining raises the film's levels against the substrate's, from where a common vacuum level puts them."}, "search": ["the learned potential PET-MAD, with D3's dispersion, relaxed 32 placings, and has a work of separation of 1.11 J/m² for this one", "BaHfN₂ ends, before relaxing and in one cell of its face, in BaN, Hf at 2.2 Å, N₂ at 2.9 Å", "Ca₂ZnN₂ ends, before relaxing and in one cell of its face, in CaN, Zn at 2.0 Å"], "other_endings": [], "bonding": "shortest distance across 2.39 Å (Ca–N, the film's atom first); contacts within 1.17 times their covalent radii and 0.7 Å of both atoms' shortest: Ca–N 5.9 per nm² at 2.39 Å, N–Ba 7.4 per nm² at 2.71–2.99 Å, Ca–Ba 1.5 per nm² at 3.11 Å", "structure": {"cell_A": [[8.246, 0.0, 0.0], [0.0, 8.246, 0.0], [0.0, 0.0, 61.44]], "symbols": "Ba N Hf N N Hf N Ba Ba N Hf N N Hf N Ba Ba N Hf N N Hf N Ba Ba N Hf N N Hf N Ba Ba N Hf N N Hf N Ba Ba N Hf N N Hf N Ba Ba N Hf N N Hf N Ba Ba N Hf N N Hf N Ba Ba N Hf N N Hf N Ba Ba N Hf N N Hf N Ba Ba N Hf N N Hf N Ba Ba N Hf N N Hf N Ba Ca N Zn N Ca Ca N Zn N Ca Ca N Zn N Ca Ca N Zn N Ca Ca N Zn N Ca Ca N Zn N Ca Ca N Zn N Ca Ca N Zn N Ca Ca N Zn N Ca Ca N Zn N Ca Ca N Zn N Ca Ca N Zn N Ca Ca N Zn N Ca Ca N Zn N Ca Ca N Zn N Ca Ca N Zn N Ca Ca N Zn N Ca Ca N Zn N Ca Ca N Zn N Ca Ca N Zn N Ca", "substrate_atoms": 96, "positions_from_the_learned_potential_A": [[0.0, 2.06, 6.94], [2.05, 8.24, 7.29], [2.06, 8.24, 9.25], [0.0, 8.24, 9.97], [2.06, 2.06, 9.97], [0.0, 2.06, 10.68], [0.0, 2.06, 12.66], [2.06, 0.0, 12.88], [0.0, 2.06, 15.41], [2.06, 0.0, 15.63], [2.06, 0.0, 17.61], [0.0, 0.0, 18.32], [2.06, 2.06, 18.32], [0.0, 2.06, 19.04], [0.0, 2.06, 21.02], [2.06, 0.0, 21.23], [0.0, 2.06, 23.77], [2.06, 0.0, 23.98], [2.06, 0.0, 25.97], [8.24, 8.24, 26.68], [2.07, 2.07, 26.66], [0.01, 2.05, 27.4], [0.08, 2.06, 29.36], [2.06, 8.24, 29.83], [0.0, 6.18, 6.94], [2.05, 4.12, 7.29], [2.06, 4.12, 9.25], [0.0, 4.12, 9.97], [2.06, 6.18, 9.97], [0.0, 6.18, 10.68], [0.0, 6.18, 12.66], [2.06, 4.12, 12.88], [0.0, 6.18, 15.41], [2.06, 4.12, 15.63], [2.06, 4.12, 17.61], [0.0, 4.12, 18.32], [2.06, 6.18, 18.32], [0.0, 6.18, 19.04], [0.0, 6.18, 21.02], [2.06, 4.12, 21.23], [0.0, 6.18, 23.77], [2.06, 4.12, 23.98], [2.06, 4.13, 25.95], [0.01, 4.12, 26.66], [2.06, 6.18, 26.66], [8.24, 6.18, 27.39], [8.24, 6.11, 29.36], [2.07, 4.13, 29.39], [4.13, 2.06, 6.94], [6.18, 8.24, 7.29], [6.18, 8.24, 9.25], [4.12, 8.24, 9.97], [6.19, 2.06, 9.97], [4.12, 2.06, 10.68], [4.12, 2.06, 12.66], [6.18, 0.0, 12.88], [4.12, 2.06, 15.41], [6.18, 0.0, 15.63], [6.18, 0.0, 17.61], [4.12, 0.0, 18.32], [6.18, 2.06, 18.32], [4.12, 2.06, 19.04], [4.12, 2.06, 21.02], [6.18, 0.0, 21.23], [4.12, 2.06, 23.77], [6.18, 0.0, 23.98], [6.19, 0.0, 25.96], [4.13, 0.01, 26.68], [6.19, 2.06, 26.68], [4.14, 2.07, 27.4], [4.13, 2.15, 29.36], [6.19, 8.24, 29.68], [4.13, 6.18, 6.94], [6.18, 4.12, 7.29], [6.18, 4.12, 9.25], [4.12, 4.12, 9.97], [6.19, 6.18, 9.97], [4.12, 6.18, 10.68], [4.12, 6.18, 12.66], [6.18, 4.12, 12.88], [4.12, 6.18, 15.41], [6.18, 4.12, 15.63], [6.18, 4.12, 17.61], [4.12, 4.12, 18.32], [6.18, 6.18, 18.32], [4.12, 6.18, 19.04], [4.12, 6.18, 21.02], [6.18, 4.12, 21.23], [4.12, 6.18, 23.77], [6.18, 4.12, 23.98], [6.19, 4.13, 25.97], [4.12, 4.13, 26.66], [6.18, 6.19, 26.68], [4.12, 6.2, 27.4], [4.04, 6.2, 29.36], [6.19, 4.12, 29.84], [2.08, 4.12, 54.5], [1.25, 1.64, 54.3], [1.25, 1.64, 52.47], [1.24, 1.64, 50.65], [2.07, 4.12, 50.46], [1.24, 1.64, 48.33], [0.41, 7.41, 48.13], [2.06, 4.12, 46.31], [2.06, 4.11, 44.48], [1.24, 1.64, 44.29], [2.07, 4.12, 42.14], [1.24, 1.64, 41.94], [1.24, 1.64, 40.11], [1.24, 1.64, 38.29], [2.07, 4.12, 38.09], [1.24, 1.69, 35.96], [0.44, 7.41, 35.75], [2.07, 4.12, 33.9], [2.06, 4.13, 32.05], [0.38, 2.1, 31.74], [3.73, 0.82, 54.5], [2.9, 6.59, 54.3], [2.9, 6.59, 52.47], [2.89, 6.59, 50.65], [3.72, 0.82, 50.46], [2.89, 6.59, 48.33], [2.06, 4.12, 48.13], [3.71, 0.82, 46.31], [3.71, 0.82, 44.48], [2.89, 6.59, 44.29], [3.72, 0.82, 42.14], [2.89, 6.59, 41.94], [2.89, 6.59, 40.11], [2.89, 6.59, 38.29], [3.72, 0.82, 38.09], [2.89, 6.54, 35.96], [2.06, 4.11, 35.72], [3.57, 0.52, 33.97], [3.82, 0.2, 32.19], [3.75, 6.15, 31.75], [7.02, 2.47, 54.5], [6.19, 8.24, 54.3], [6.19, 8.24, 52.47], [6.19, 8.24, 50.65], [7.01, 2.47, 50.46], [6.19, 8.24, 48.33], [5.36, 5.76, 48.13], [7.01, 2.47, 46.31], [7.01, 2.47, 44.48], [6.19, 8.24, 44.29], [7.01, 2.47, 42.14], [6.19, 8.24, 41.94], [6.19, 8.24, 40.11], [6.18, 8.24, 38.29], [7.01, 2.47, 38.09], [6.19, 8.24, 36.05], [5.36, 5.73, 35.75], [6.72, 2.62, 33.97], [6.39, 2.37, 32.19], [6.19, 0.0, 32.78], [0.43, 7.41, 54.5], [7.84, 4.94, 54.3], [7.84, 4.94, 52.47], [7.84, 4.94, 50.65], [0.42, 7.41, 50.46], [7.84, 4.94, 48.33], [7.01, 2.47, 48.13], [0.42, 7.41, 46.31], [0.41, 7.41, 44.48], [7.84, 4.94, 44.29], [0.42, 7.41, 42.14], [7.84, 4.94, 41.94], [7.84, 4.94, 40.11], [7.83, 4.94, 38.29], [0.42, 7.41, 38.09], [7.88, 4.94, 35.96], [7.02, 2.49, 35.75], [0.56, 7.72, 33.97], [0.31, 8.05, 32.19], [0.04, 5.81, 31.74], [5.37, 5.76, 54.5], [4.54, 3.29, 54.3], [4.54, 3.29, 52.47], [4.54, 3.29, 50.65], [5.36, 5.76, 50.46], [4.54, 3.29, 48.33], [3.71, 0.82, 48.13], [5.36, 5.76, 46.31], [5.36, 5.76, 44.48], [4.54, 3.29, 44.29], [5.36, 5.77, 42.14], [4.54, 3.29, 41.94], [4.54, 3.29, 40.11], [4.54, 3.29, 38.29], [5.36, 5.77, 38.09], [4.49, 3.29, 35.97], [3.69, 0.82, 35.75], [5.66, 5.63, 33.97], [5.99, 5.88, 32.19], [4.09, 2.44, 31.74]], "relaxed_positions_A": [[0.0, 2.06, 6.94], [2.05, 8.24, 7.29], [2.06, 8.24, 9.25], [0.0, 8.24, 9.97], [2.06, 2.06, 9.97], [0.0, 2.06, 10.68], [0.0, 2.06, 12.66], [2.06, 0.0, 12.88], [0.0, 2.06, 15.41], [2.06, 0.0, 15.63], [2.06, 0.0, 17.61], [0.0, 0.0, 18.32], [2.06, 2.06, 18.32], [0.0, 2.06, 19.04], [0.0, 2.06, 21.02], [2.06, 0.0, 21.23], [0.0, 2.06, 23.77], [2.06, 0.0, 23.98], [2.06, -0.0, 25.97], [8.24, 8.24, 26.67], [2.06, 2.07, 26.66], [0.01, 2.05, 27.39], [0.07, 2.05, 29.36], [2.06, 8.25, 29.8], [0.0, 6.18, 6.94], [2.05, 4.12, 7.29], [2.06, 4.12, 9.25], [0.0, 4.12, 9.97], [2.06, 6.18, 9.97], [0.0, 6.18, 10.68], [0.0, 6.18, 12.66], [2.06, 4.12, 12.88], [0.0, 6.18, 15.41], [2.06, 4.12, 15.63], [2.06, 4.12, 17.61], [0.0, 4.12, 18.32], [2.06, 6.18, 18.32], [0.0, 6.18, 19.04], [0.0, 6.18, 21.02], [2.06, 4.12, 21.23], [0.0, 6.18, 23.77], [2.06, 4.12, 23.98], [2.06, 4.12, 25.94], [0.0, 4.12, 26.66], [2.06, 6.18, 26.66], [8.23, 6.18, 27.39], [8.24, 6.11, 29.36], [2.06, 4.12, 29.34], [4.13, 2.06, 6.94], [6.18, 8.24, 7.29], [6.18, 8.24, 9.25], [4.12, 8.24, 9.97], [6.19, 2.06, 9.97], [4.12, 2.06, 10.68], [4.12, 2.06, 12.66], [6.18, 0.0, 12.88], [4.12, 2.06, 15.41], [6.18, 0.0, 15.63], [6.18, 0.0, 17.61], [4.12, 0.0, 18.32], [6.18, 2.06, 18.32], [4.12, 2.06, 19.04], [4.12, 2.06, 21.02], [6.18, 0.0, 21.23], [4.12, 2.06, 23.77], [6.18, 0.0, 23.98], [6.18, -0.0, 25.96], [4.13, 0.0, 26.67], [6.19, 2.06, 26.67], [4.13, 2.07, 27.39], [4.13, 2.13, 29.36], [6.18, 8.24, 29.65], [4.13, 6.18, 6.94], [6.18, 4.12, 7.29], [6.18, 4.12, 9.25], [4.12, 4.12, 9.97], [6.19, 6.18, 9.97], [4.12, 6.18, 10.68], [4.12, 6.18, 12.66], [6.18, 4.12, 12.88], [4.12, 6.18, 15.41], [6.18, 4.12, 15.63], [6.18, 4.12, 17.61], [4.12, 4.12, 18.32], [6.18, 6.18, 18.32], [4.12, 6.18, 19.04], [4.12, 6.18, 21.02], [6.18, 4.12, 21.23], [4.12, 6.18, 23.77], [6.18, 4.12, 23.98], [6.18, 4.12, 25.97], [4.12, 4.13, 26.66], [6.18, 6.19, 26.67], [4.12, 6.2, 27.39], [4.05, 6.19, 29.36], [6.19, 4.12, 29.8], [2.07, 4.12, 54.52], [1.24, 1.65, 54.32], [1.24, 1.65, 52.49], [1.24, 1.64, 50.67], [2.06, 4.12, 50.48], [1.24, 1.65, 48.35], [0.41, 7.42, 48.15], [2.06, 4.12, 46.32], [2.06, 4.12, 44.5], [1.24, 1.65, 44.3], [2.06, 4.12, 42.15], [1.24, 1.65, 41.95], [1.24, 1.65, 40.13], [1.24, 1.65, 38.31], [2.06, 4.12, 38.11], [1.23, 1.69, 35.96], [0.44, 7.43, 35.77], [2.06, 4.12, 33.88], [2.06, 4.12, 32.05], [0.38, 2.09, 31.73], [3.72, 0.82, 54.52], [2.89, 6.6, 54.32], [2.89, 6.6, 52.49], [2.89, 6.59, 50.67], [3.71, 0.82, 50.48], [2.89, 6.6, 48.35], [2.06, 4.12, 48.15], [3.71, 0.82, 46.32], [3.71, 0.82, 44.5], [2.89, 6.6, 44.3], [3.71, 0.82, 42.15], [2.89, 6.59, 41.95], [2.89, 6.59, 40.13], [2.89, 6.59, 38.31], [3.71, 0.82, 38.11], [2.9, 6.55, 35.96], [2.06, 4.12, 35.71], [3.54, 0.53, 33.98], [3.82, 0.21, 32.2], [3.74, 6.16, 31.73], [7.02, 2.47, 54.52], [6.19, 8.24, 54.32], [6.19, 8.24, 52.49], [6.19, 8.24, 50.67], [7.01, 2.47, 50.48], [6.19, 8.24, 48.35], [5.36, 5.77, 48.15], [7.01, 2.47, 46.32], [7.01, 2.47, 44.5], [6.19, 8.24, 44.3], [7.01, 2.47, 42.15], [6.18, 8.24, 41.95], [6.19, 8.24, 40.13], [6.18, 8.24, 38.31], [7.01, 2.47, 38.11], [6.19, 8.24, 36.04], [5.37, 5.74, 35.77], [6.72, 2.64, 33.98], [6.39, 2.36, 32.2], [6.19, -0.0, 32.76], [0.43, 7.42, 54.52], [7.84, 4.95, 54.32], [7.84, 4.95, 52.49], [7.84, 4.94, 50.67], [0.42, 7.42, 50.48], [7.84, 4.95, 48.35], [7.01, 2.47, 48.15], [0.41, 7.42, 46.32], [0.41, 7.42, 44.5], [7.84, 4.95, 44.3], [0.42, 7.42, 42.15], [7.83, 4.95, 41.95], [7.83, 4.95, 40.13], [7.83, 4.94, 38.31], [0.42, 7.42, 38.11], [7.88, 4.96, 35.96], [7.0, 2.5, 35.77], [0.58, 7.71, 33.98], [0.3, 8.04, 32.2], [0.03, 5.8, 31.73], [5.37, 5.77, 54.52], [4.54, 3.3, 54.32], [4.54, 3.3, 52.49], [4.54, 3.29, 50.67], [5.36, 5.77, 50.48], [4.54, 3.3, 48.35], [3.71, 0.82, 48.15], [5.36, 5.77, 46.32], [5.36, 5.77, 44.5], [4.54, 3.3, 44.3], [5.36, 5.77, 42.15], [4.54, 3.3, 41.95], [4.54, 3.3, 40.13], [4.53, 3.3, 38.31], [5.36, 5.77, 38.11], [4.5, 3.29, 35.96], [3.68, 0.82, 35.77], [5.65, 5.6, 33.98], [5.98, 5.88, 32.2], [4.1, 2.44, 31.73]], "largest_force_eV_per_A": 0.047}, "notes_on_the_results": {"warnings": ["In the slab of Ca₂ZnN₂, the elements' potentials have shifted from the bulk's by amounts that differ by 0.36 eV, and their mean places its edges."]}, "run_times": ["structure search with the learned potential PET-MAD and D3 (196 atoms): 433 s on 16 vCPUs (AMD EPYC).", "r²SCAN+rVV10 potentials and edges of a bulk crystal in our DFT code, 2 runs (5 to 8 atoms): 6 to 7 s each on 16 vCPUs (AMD EPYC, Intel Xeon).", "HSE06 band edges of a bulk crystal in our DFT code, 2 runs (5 to 8 atoms): 6 to 8 s each on 16 vCPUs (AMD EPYC, Intel Xeon).", "r²SCAN+rVV10 relaxation of a slab in our DFT code, 3 runs (96 to 196 atoms): 72 to 1,221 s each on 16 vCPUs (AMD EPYC).", "r²SCAN+rVV10 single point of a slab in our DFT code (196 atoms): 760 s on 60 vCPUs (Intel Xeon).", "r²SCAN+rVV10 single point of a slab in our DFT code, 2 runs (96 to 100 atoms): 90 to 283 s each on 16 vCPUs (AMD EPYC)."]}